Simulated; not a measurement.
{"property": "wetting of a surface by a metal: the energies of its first pseudomorphic layers", "metal": "Mo", "substrate": "bare ZrN(100)", "series": ["Whole layers on bare ZrN(100), by the metal", "Whole layers of Mo, by the substrate"], "slab": "The slab was cut from the bulk crystal, with 8 atomic layers. The lowest 2 are held at the bulk's places. Its cell has 16 atoms. ", "method": "Plane-wave PAW DFT, with a dipole correction, a 15×15 k-mesh and 0.15 eV of Gaussian smearing, from which the energies are extrapolated to none. r²SCAN+rVV10 (cutoff 510 eV) chose the structures. PBEsol (510 eV), rev-vdW-DF2 (510 eV) and RPBE (510 eV) relaxed those again wherever they give a value, with no wider search. All are on r²SCAN+rVV10's lattice. In the DFT code each final energy had a search for lower electronic states with collinear spins, which doesn't try every magnetic order. There is no spin–orbit, zero-point or thermal term, and no vibrations were calculated. The free atom is in each method's lowest state, which needn't be the real atom's.", "search": "Each layer has one atom in the face's smallest cell. It was relaxed from several symmetric places on each of the lowest stacks so far. Each method then relaxed the best again from a shifted start with no symmetry, while the other places may be saddles. The face's smallest cell allows nothing with a longer period, such as a slightly denser or looser layer, a dislocation, a ripple, or an alloy or antiferromagnetic order within a layer, any of which could lie lower. The clean face is unreconstructed too, which favours wetting where the real one reconstructs.", "definitions": "A layer's energy is the best stack's with it less the best without it, for each atom, over the unstrained bulk metal. If the first is negative, a whole layer is lower than large islands on this bare surface, so the metal wets it in equilibrium. If it's positive, this pseudomorphic layer alone doesn't wet.", "known_errors": "This method missed our own mark against measurements. In r²SCAN+rVV10 the first layer's sign gave the observed growth in 29 of 35 pairs, and wrongly said 'wets' in 1 and 'does not wet' in 5, while guessing that metals alone are wetted gets 29. Most of the latter misses are cobalt's. Real growth needn't be in equilibrium, and no nitride or carbide was among those pairs. On twelve of their own faces, metals' layers, which should be zero, were within 0.04 eV of it (about 1% of their cohesive energies). The smallest cell can hold a layer that isn't stable. ", "layers'_energies_over_the_bulk_metal_eV": {"layer 1": {"r²SCAN+rVV10": 2.06, "PBEsol": 2.17, "rev-vdW-DF2": 2.06, "RPBE": 2.06}, "layer 2": {"r²SCAN+rVV10": -0.88, "PBEsol": -0.95, "rev-vdW-DF2": -0.94, "RPBE": -0.92}, "layer 3": {"r²SCAN+rVV10": 0.42, "PBEsol": 0.42, "rev-vdW-DF2": 0.39, "RPBE": 0.37}}, "agreement_on_the_sign": {"layer 1": "all 4 methods agree", "layer 2": "all 4 methods agree", "layer 3": "all 4 methods agree"}, "first_layer's_change_of_the_surface_energy_J_per_m2": {"r²SCAN+rVV10": 3.16, "PBEsol": 3.32, "rev-vdW-DF2": 3.15, "RPBE": 3.15}, "first_layer's_binding_against_free_atoms_eV": {"r²SCAN+rVV10": 3.92, "PBEsol": 4.95, "rev-vdW-DF2": 4.7, "RPBE": 3.59}, "free_atom's_unpaired_electrons": {"r²SCAN+rVV10": 6.0, "PBEsol": 6.0, "rev-vdW-DF2": 6.0, "RPBE": 6.0}, "bulk_metal_cohesive_energy_eV": {"r²SCAN+rVV10": 5.99, "PBEsol": 7.12, "rev-vdW-DF2": 6.76, "RPBE": 5.65}, "in_r²SCAN+rVV10": {"surface_cell_ang": [[2.693, -1.795], [1.795, 2.693]], "bulk_metal": "bcc, with a = 3.143 Å", "principal_strains_of_the_layers_percent": {"against its own bcc (100)": [3.0, 3.0]}, "clean_slab": {"work_function_eV": 2.23}, "with 1 layer": {"neighbours_beneath_from_the_first_layer_up": ["1 N at 2.05 Å, and straight above N at a depth of 2.05 Å"], "top_layer's_other_places_over_this_one_eV": {"2 N at 2.32 Å and 2 Zr at 2.62 Å": 1.84, "1 Zr at 2.68 Å, and straight above Zr at a depth of 2.68 Å": 2.23}, "bader_charges_from_the_first_layer_up_e": [-0.07], "Hirshfeld_moments_from_the_first_layer_up_muB": [1.98], "top_layer's_d_band_centre_within_-10_to_8_eV_of_the_Fermi_level_eV": 0.1, "work_function_eV": 3.65, "atoms_ang": ["Zr 0.000 0.000 2.000", "N 2.244 0.449 2.000", "N 0.000 0.000 4.289", "Zr 2.244 0.449 4.289", "Zr 0.000 0.000 6.578", "N 2.244 0.449 6.588", "N 0.000 0.000 8.865", "Zr 2.244 0.449 8.875", "Zr 0.000 0.000 11.172", "N 2.244 0.449 11.144", "N 0.000 0.000 13.470", "Zr 2.244 0.449 13.422", "Zr 0.000 0.000 15.743", "N 2.244 0.449 15.755", "Zr 2.244 0.449 18.109", "N 0.000 0.000 17.930", "Mo 0.000 0.000 19.981"]}, "with 2 layers": {"neighbours_beneath_from_the_first_layer_up": ["1 N at 2.15 Å, and straight above N at a depth of 2.15 Å", "4 Mo at 2.61 Å, and straight above Zr at a depth of 3.23 Å"], "bader_charges_from_the_first_layer_up_e": [0.03, -0.13], "Hirshfeld_moments_from_the_first_layer_up_muB": [0.2, -0.64], "top_layer's_d_band_centre_within_-10_to_8_eV_of_the_Fermi_level_eV": -0.01, "work_function_eV": 3.97, "atoms_ang": ["Zr 0.000 0.000 2.000", "N 2.244 0.449 2.000", "N 0.000 0.000 4.289", "Zr 2.244 0.449 4.289", "Zr 0.000 0.000 6.584", "N 2.244 0.449 6.585", "N 0.000 0.000 8.870", "Zr 2.244 0.449 8.874", "Zr 0.000 0.000 11.172", "N 2.244 0.449 11.149", "N 0.000 0.000 13.462", "Zr 2.244 0.449 13.433", "Zr 0.000 0.000 15.730", "N 2.244 0.449 15.773", "Zr 2.244 0.449 18.118", "N 0.000 0.000 17.942", "Mo 0.000 0.000 20.096", "Mo 2.244 0.449 21.343"]}, "with 3 layers": {"neighbours_beneath_from_the_first_layer_up": ["1 N at 2.14 Å, and straight above N at a depth of 2.14 Å", "4 Mo at 2.73 Å, and straight above Zr at a depth of 3.41 Å", "4 Mo at 2.68 Å and 1 Mo at 2.87 Å, and straight above Mo at a depth of 2.87 Å"], "bader_charges_from_the_first_layer_up_e": [-0.04, 0.06, -0.11], "Hirshfeld_moments_from_the_first_layer_up_muB": [-0.2, 0.21, -1.16], "top_layer's_d_band_centre_within_-10_to_8_eV_of_the_Fermi_level_eV": -0.11, "work_function_eV": 3.85, "atoms_ang": ["Zr 0.000 0.000 2.000", "N 2.244 0.449 2.000", "N 0.000 0.000 4.289", "Zr 2.244 0.449 4.289", "Zr 0.000 0.000 6.579", "N 2.244 0.449 6.588", "N 0.000 0.000 8.869", "Zr 2.244 0.449 8.875", "Zr 0.000 0.000 11.178", "N 2.244 0.449 11.141", "N 0.000 0.000 13.478", "Zr 2.244 0.449 13.418", "Zr 0.000 0.000 15.747", "N 2.244 0.449 15.765", "Zr 2.244 0.449 18.139", "N 0.000 0.000 17.933", "Mo 0.000 0.000 20.069", "Mo 2.244 0.449 21.552", "Mo 4.488 0.898 22.940"]}}, "run_times": ["r²SCAN+rVV10 relaxation of a clean slab (16 atoms): 335 s on 16 vCPUs (Intel Xeon).", "r²SCAN+rVV10 relaxation of whole layers, with the search for lower states, in the DFT code, 8 runs (17 to 19 atoms): 234 to 1,778 s each on 16 vCPUs (AMD EPYC, Intel Xeon).", "r²SCAN+rVV10 relaxation of whole layers from a shifted start, with no symmetry, in the DFT code, 7 runs (17 to 19 atoms): 227 to 994 s each on 16 vCPUs (AMD EPYC, Intel Xeon).", "PBEsol relaxation of a clean slab (16 atoms): 60 s on 16 vCPUs (Intel Xeon).", "PBEsol relaxation of whole layers, with the search for lower states, in the DFT code, 3 runs (17 to 19 atoms): 61 to 872 s each on 16 vCPUs (AMD EPYC, Intel Xeon).", "PBEsol relaxation of whole layers from a shifted start, with no symmetry, in the DFT code, 3 runs (17 to 19 atoms): 65 to 91 s each on 16 vCPUs (AMD EPYC).", "rev-vdW-DF2 relaxation of a clean slab (16 atoms): 21 s on 16 vCPUs (AMD EPYC).", "rev-vdW-DF2 relaxation of whole layers, with the search for lower states, in the DFT code, 3 runs (17 to 19 atoms): 70 to 357 s each on 16 vCPUs (AMD EPYC, Intel Xeon).", "rev-vdW-DF2 relaxation of whole layers from a shifted start, with no symmetry, in the DFT code, 3 runs (17 to 19 atoms): 68 to 87 s each on 16 vCPUs (AMD EPYC).", "RPBE relaxation of a clean slab (16 atoms): 52 s on 16 vCPUs (Intel Xeon).", "RPBE relaxation of whole layers, with the search for lower states, in the DFT code, 3 runs (17 to 19 atoms): 112 to 356 s each on 16 vCPUs (Intel Xeon).", "RPBE relaxation of whole layers from a shifted start, with no symmetry, in the DFT code, 3 runs (17 to 19 atoms): 72 to 165 s each on 16 vCPUs (AMD EPYC, Intel Xeon).", "r²SCAN+rVV10 single point of a clean slab, with the search for lower states, in the DFT code (16 atoms): 161 s on 16 vCPUs (AMD EPYC).", "r²SCAN+rVV10 states of a free atom in the DFT code (1 atoms): 32 s on 8 vCPUs (AMD EPYC).", "r²SCAN+rVV10 relaxation of a bulk metal in the DFT code (1 atoms): 11 s on 8 vCPUs (AMD EPYC).", "PBEsol single point of a clean slab, with the search for lower states, in the DFT code (16 atoms): 219 s on 16 vCPUs (Intel Xeon).", "PBEsol states of a free atom in the DFT code (1 atoms): 13 s on 8 vCPUs (AMD EPYC).", "PBEsol relaxation of a bulk metal in the DFT code (1 atoms): 8 s on 8 vCPUs (AMD EPYC).", "rev-vdW-DF2 single point of a clean slab, with the search for lower states, in the DFT code (16 atoms): 340 s on 16 vCPUs (Intel Xeon).", "rev-vdW-DF2 states of a free atom in the DFT code (1 atoms): 24 s on 8 vCPUs (AMD EPYC).", "rev-vdW-DF2 relaxation of a bulk metal in the DFT code (1 atoms): 8 s on 8 vCPUs (AMD EPYC).", "RPBE single point of a clean slab, with the search for lower states, in the DFT code (16 atoms): 247 s on 16 vCPUs (Intel Xeon).", "RPBE states of a free atom in the DFT code (1 atoms): 12 s on 8 vCPUs (AMD EPYC).", "RPBE relaxation of a bulk metal in the DFT code (1 atoms): 7 s on 8 vCPUs (AMD EPYC)."]}